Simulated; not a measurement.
{"material": "P6₃/mmc AuSn(10-11) on Fm-3m PbS(100)", "family": "metals on semiconductors and insulators", "design": {"substrate": "PbS", "film": "AuSn", "fit": 1}, "method": "One abrupt interface between two stoichiometric slabs in vacuum, at 0 K, with the film strained to the substrate. Indices are on the axes of each space group's standard setting. Each crystal was relaxed beforehand in r²SCAN+rVV10 in VASP. The learned potential PET-MAD ranked its faces and endings, and with D3 chose the arrangement, and but for magnetic metals and some other magnets set the film's thinning and inner displacements and each slab's far face, which DFT holds as they are. r²SCAN+rVV10 in our DFT code (PAW, 480 eV, dipole correction) relaxed up to 6 Å on each side of the interface, and the same atoms of each slab alone, for up to three pairs of endings. The values are those of the pair with the highest work of separation less the cost of its two cuts, which is the potential's less what the bare slabs gain in DFT. That pair's bare film is then compared, by its shape, with a table, made once beforehand, of the substrates that this library's calculations relaxed for the same cut of its face. Here the most like of them lies clearly above the lowest in a cell that tiles this one, of those with no more paired anions. So the film is also started from that lowest slab, strained to fit, and relaxed and run in the same way as the search's. It ends 0.07 J/m² lower, so the work of separation, the film's bare levels and the dipole are that film's. Band edges are those of the unstrained bulk crystals in HSE06, plus any spin–orbit shift, lined up by the atoms' potentials in each slab's middle, and followed to the interface along any field there. The spin–orbit shifts of PbS are HSE06's own, on that build. They're how far the whole zone's edges move, against the mean potential, when the coupling is turned on.", "check_against_measurements": {"summary": "The barriers were compared with published measurements on 249 pairs, whatever face was measured and with a pair's two barriers related by its measured gap, and were 0.45 eV off for electrons and 0.53 for holes (root mean square), with the largest misses on wide gaps. Their differences between two substrates under one metal beat predicting none, though for electrons only narrowly without the gaps of over 5 eV, but those between two metals on one substrate didn't: they were 0.44 eV off against 0.38, though 70% of those measured at 0.2 eV or more had the right sign. The works were compared with those of 62 pairs, mostly from liquid drops on ceramics or glass and then raised by 28% (the median by which the solid metals' calculated surface energies exceed their liquids' measured surface tensions), and were 0.76 J/m² too high on average, most of all on nitrides, SiC and diamond, and their differences were worse than predicting none (1.04 against 0.54 J/m²). The dipole is unchecked. Where two metals' barriers were calculated to differ by 0.65 eV or more, the measured difference was typically a third of that, so a ranking of metals is the calculation's, and may not hold in real contacts. The 25 electron barriers that were calculated at 0.6 eV or less, with 1.5 eV or more for holes, were 0.5 eV too low on average. About a fifth of the library was added after this comparison: most of its magnets, ordered alloys and semimetals, every crystal of over 24 atoms, and those with Pr, Nd or a noble gas. Eleven electron barriers with those metals, seven of them Cr's, were then 0.77 eV off, or 0.43 without Cr on BN, which was 2.2 eV too low. Three more were stopped unfinished.", "properties": {"electron barrier": {"bar": "missed, with an error in a change of substrate of 0.63 eV, against a bar of 0.40 and 1.31 for predicting no change", "least_change_taken_as_resolved": "0.65 eV"}, "hole barrier": {"bar": "missed, with an error in a change of substrate of 0.80 eV, against a bar of 0.40 and 1.71 for predicting no change", "least_change_taken_as_resolved": "0.8 eV"}}, "failed": {"a barrier's change between two metals on one substrate": "an error of 0.44 eV, against a bar of 0.40 and 0.38 for predicting no change", "work of separation": "an error in a change of 1.04 J/m², against a bar of 0.45 and 0.54 for predicting no change"}}, "known_limit": "Against measurements of liquid metals on crystals with a gap, this method's works of separation did worse than predicting no change. They are those of ideal, clean faces, and can be many times the measured ones, above all on diamond, SiC and nitrides. Our DFT code often warns that a k-mesh, which is shifted off Γ, lacks the crystal's symmetry. For 107 bulk crystals with that warning, the HSE06 gaps were within 0.1 eV of VASP's. Its effect on the slabs is untested.", "warnings": ["Nothing tests how far the two crystals would react in time, or whether this interface could be grown. Other faces, endings or oxygen contents can give very different values."], "caution": "Some of these results are doubtful; see the notes after them.", "substrate": {"formula": "PbS", "space_group": "Fm-3m", "lattice_lengths_A": [5.944, 5.944, 5.944], "face": "(100)", "cells_in_the_ending": 1, "outer_planes_before_relaxing": "PbS, PbS at 3.0 Å", "on_the_relaxed_bare_face": "each element's outermost atom lies at a depth of 0.0 Å for Pb and 0.0 Å for S", "hse06_gap_eV": 0.3, "r2scan_rvv10_gap_without_spin_orbit_coupling_eV": 0.59, "spin_orbit_coupling_included": true, "bare_ionisation_energy_eV": 4.4, "bare_electron_affinity_eV": 4.1}, "film": {"formula": "AuSn", "space_group": "P6_3/mmc", "lattice_lengths_A": [4.334, 4.334, 5.586], "face": "(10-11)", "cells_in_the_ending": 1, "outer_planes_before_relaxing": "Au, AuSn at 1.4 Å, Sn at 1.8 Å", "on_the_relaxed_bare_face": "each element's outermost atom lies at a depth of 0.0 Å for Sn and 0.7 Å for Au", "note": "The lattice lengths are the unstrained crystal's, and the bare levels the strained film's.", "bare_work_function_eV": 4.32}, "fit": "3 cells of AuSn(10-11) on 5 of PbS(100), with [01-1-1] along [01-3], in 88.3 Å² and 128 atoms; the film is strained by +2.2% and −1.2% in the plane and −0.5% along its normal", "values": {"electron_barrier_eV": null, "hole_barrier_eV": null, "work_of_separation_J_per_m2": null, "shortest_distance_across_A": 2.55, "interface_dipole_eV": null}, "standard_errors": {"electron_barrier_eV": null, "hole_barrier_eV": null, "interface_dipole_eV": null}, "definitions": {"electron_barrier_eV": "The substrate's conduction edge less the Fermi level.", "hole_barrier_eV": "The Fermi level less the substrate's valence edge.", "work_of_separation_J_per_m2": "The energy to part the interface into two relaxed slabs, with the film still strained.", "shortest_distance_across_A": "The shortest distance between an atom of the substrate and one of the film.", "interface_dipole_eV": "How far joining raises the film's levels against the substrate's, from where a common vacuum level puts them.", "standard_errors": "Rough allowances for tied endings, a field in a slab, charge in r²SCAN's bands or a semimetal's gap on the k-mesh. They aren't statistical, and leave out the method's own error."}, "search": ["PbS ends, before relaxing and in one cell of its face, in PbS, PbS at 3.0 Å", "AuSn ends, before relaxing and in one cell of its face, in Au, AuSn at 1.4 Å, Sn at 1.8 Å"], "other_endings": null, "bonding": "shortest distance across 2.55 Å (Au–S, the film's atom first); contacts within 1.17 times their covalent radii and 0.7 Å of both atoms' shortest: Au–S 2.3 per nm² at 2.55–2.57 Å, Sn–S 1.1 per nm² at 2.68 Å, Au–Pb 4.5 per nm² at 3.04–3.19 Å", "structure": {"cell_A": [[4.203, 8.407, 0.0], [-8.407, 4.203, 0.0], [0.0, 0.0, 48.0]], "symbols": "Pb S Pb S Pb S Pb S Pb S Pb S Pb S Pb S Pb S Pb S Pb S Pb S Pb S Pb S Pb S Pb S Pb S Pb S Pb S Pb S Pb S Pb S Pb S Pb S Pb S Pb S Pb S Pb S Pb S Pb S Pb S Pb S Pb S Pb S Pb S Pb S Pb S Pb S Pb S Pb S Sn Au Sn Au Sn Au Sn Au Sn Au Sn Au Sn Au Sn Au Sn Au Sn Au Sn Au Sn Au Sn Au Sn Au Sn Au Sn Au Sn Au Sn Au Sn Au Sn Au Sn Au Sn Au Sn Au Sn Au", "substrate_atoms": 80, "positions_from_the_learned_potential_A": [[-2.1, 6.31, 7.13], [-4.2, 4.21, 7.17], [-4.2, 4.2, 9.95], [-2.1, 6.3, 9.91], [-2.1, 6.3, 13.06], [-4.2, 4.2, 13.06], [-4.2, 4.2, 16.03], [-2.1, 6.3, 16.03], [-2.1, 6.3, 19.0], [-4.2, 4.2, 19.0], [-4.2, 4.2, 21.98], [-2.1, 6.3, 21.98], [-2.06, 6.26, 24.95], [-4.18, 4.21, 25.05], [-4.28, 4.16, 28.0], [-1.97, 6.29, 27.86], [-2.1, 10.51, 7.13], [-4.2, 8.41, 7.17], [-4.2, 8.4, 9.95], [-2.1, 10.51, 9.91], [-2.1, 10.51, 13.06], [-4.2, 8.41, 13.06], [-4.2, 8.41, 16.03], [-2.1, 10.51, 16.03], [-2.1, 10.51, 19.0], [-4.2, 8.41, 19.0], [-4.2, 8.41, 21.98], [-2.1, 10.51, 21.98], [-2.11, 10.53, 25.02], [-4.18, 8.4, 25.01], [-4.18, 8.3, 27.9], [-2.09, 10.53, 27.83], [-6.3, 6.31, 7.13], [-8.4, 4.21, 7.17], [-4.2, 12.61, 9.95], [-6.3, 6.3, 9.91], [-6.3, 6.3, 13.06], [0.0, 0.0, 13.06], [0.0, 0.0, 16.03], [-6.3, 6.3, 16.03], [-6.3, 6.3, 19.0], [0.0, 0.0, 19.0], [0.0, 0.0, 21.98], [-6.3, 6.3, 21.98], [-6.32, 6.3, 25.02], [-0.0, 0.01, 25.12], [-4.17, 12.59, 28.04], [-6.28, 6.3, 27.8], [2.11, 6.31, 7.13], [0.01, 4.21, 7.17], [0.0, 4.2, 9.95], [2.11, 6.3, 9.91], [2.1, 6.3, 13.06], [0.0, 4.2, 13.06], [0.0, 4.2, 16.03], [2.1, 6.3, 16.03], [2.1, 6.3, 19.0], [0.0, 4.2, 19.0], [0.0, 4.2, 21.98], [2.1, 6.3, 21.98], [2.11, 6.28, 24.96], [0.0, 4.2, 24.99], [0.12, 4.16, 28.13], [2.13, 6.31, 27.78], [-2.1, 2.1, 7.13], [0.01, 8.41, 7.17], [0.0, 8.4, 9.95], [-2.1, 2.1, 9.91], [-2.1, 2.1, 13.06], [0.0, 8.41, 13.06], [0.0, 8.41, 16.03], [-2.1, 2.1, 16.03], [-2.1, 2.1, 19.0], [0.0, 8.41, 19.0], [0.0, 8.41, 21.98], [-2.1, 2.1, 21.98], [-2.09, 2.12, 25.0], [0.01, 8.41, 24.96], [-0.1, 8.42, 27.85], [-2.08, 2.15, 27.88], [0.5, 6.95, 40.87], [-0.55, 4.25, 40.58], [-2.74, 5.85, 40.53], [1.9, 5.09, 39.21], [-0.44, 4.32, 37.77], [-2.85, 5.84, 37.61], [-3.88, 3.16, 37.47], [-0.62, 6.59, 36.06], [-3.0, 5.8, 34.72], [1.56, 7.33, 34.53], [0.58, 4.66, 34.25], [-1.78, 3.88, 33.02], [1.39, 7.33, 31.73], [0.29, 4.62, 31.21], [-1.77, 6.27, 30.62], [2.76, 5.54, 30.13], [-5.1, 2.75, 40.87], [-1.96, 8.45, 40.58], [-4.14, 10.06, 40.53], [0.5, 9.29, 39.21], [-1.84, 8.52, 37.77], [-4.26, 10.05, 37.61], [-5.28, 7.36, 37.47], [-2.02, 10.8, 36.06], [-4.42, 9.99, 34.78], [-3.99, 3.11, 34.56], [-0.81, 8.86, 34.28], [-3.17, 8.09, 33.03], [-4.24, 2.93, 31.78], [-1.01, 8.78, 31.28], [-3.33, 10.31, 31.29], [1.48, 9.6, 30.16], [-6.5, 6.95, 40.87], [-7.56, 4.25, 40.58], [-1.34, 1.65, 40.53], [-5.1, 5.09, 39.21], [-7.45, 4.32, 37.77], [-1.45, 1.64, 37.61], [1.73, 7.36, 37.47], [0.78, 2.39, 36.06], [-1.6, 1.59, 34.77], [-5.43, 7.35, 34.52], [-6.36, 4.68, 34.37], [3.86, 8.05, 33.14], [-5.71, 7.47, 31.71], [-6.65, 4.53, 31.46], [-0.48, 1.94, 31.41], [-4.24, 5.44, 30.72]], "relaxed_positions_A": [[-2.1, 6.31, 7.13], [-4.2, 4.21, 7.17], [-4.2, 4.2, 9.95], [-2.1, 6.3, 9.91], [-2.1, 6.3, 13.06], [-4.2, 4.2, 13.06], [-4.2, 4.2, 16.03], [-2.1, 6.3, 16.03], [-2.1, 6.3, 19.0], [-4.2, 4.2, 19.0], [-4.2, 4.2, 21.98], [-2.1, 6.3, 21.98], [-2.07, 6.26, 24.91], [-4.18, 4.22, 25.04], [-4.26, 4.17, 28.0], [-2.0, 6.28, 27.83], [-2.1, 10.51, 7.13], [-4.2, 8.41, 7.17], [-4.2, 8.4, 9.95], [-2.1, 10.51, 9.91], [-2.1, 10.51, 13.06], [-4.2, 8.41, 13.06], [-4.2, 8.41, 16.03], [-2.1, 10.51, 16.03], [-2.1, 10.51, 19.0], [-4.2, 8.41, 19.0], [-4.2, 8.41, 21.98], [-2.1, 10.51, 21.98], [-2.11, 10.53, 25.0], [-4.19, 8.41, 25.01], [-4.2, 8.33, 27.89], [-2.1, 10.53, 27.84], [-6.3, 6.31, 7.13], [-8.4, 4.21, 7.17], [-4.2, 12.61, 9.95], [-6.3, 6.3, 9.91], [-6.3, 6.3, 13.06], [0.0, 0.0, 13.06], [0.0, 0.0, 16.03], [-6.3, 6.3, 16.03], [-6.3, 6.3, 19.0], [0.0, 0.0, 19.0], [0.0, 0.0, 21.98], [-6.3, 6.3, 21.98], [-6.32, 6.3, 25.02], [-0.01, 0.01, 25.11], [-4.17, 12.58, 28.02], [-6.29, 6.3, 27.82], [2.11, 6.31, 7.13], [0.01, 4.21, 7.17], [0.0, 4.2, 9.95], [2.11, 6.3, 9.91], [2.1, 6.3, 13.06], [0.0, 4.2, 13.06], [0.0, 4.2, 16.03], [2.1, 6.3, 16.03], [2.1, 6.3, 19.0], [0.0, 4.2, 19.0], [0.0, 4.2, 21.98], [2.1, 6.3, 21.98], [2.1, 6.27, 24.94], [-0.0, 4.21, 24.98], [0.11, 4.14, 28.1], [2.11, 6.31, 27.8], [-2.1, 2.1, 7.13], [0.01, 8.41, 7.17], [0.0, 8.4, 9.95], [-2.1, 2.1, 9.91], [-2.1, 2.1, 13.06], [0.0, 8.41, 13.06], [0.0, 8.41, 16.03], [-2.1, 2.1, 16.03], [-2.1, 2.1, 19.0], [0.0, 8.41, 19.0], [0.0, 8.41, 21.98], [-2.1, 2.1, 21.98], [-2.09, 2.11, 24.98], [0.0, 8.41, 24.94], [-0.08, 8.42, 27.82], [-2.12, 2.14, 27.9], [0.52, 6.96, 40.9], [-0.53, 4.26, 40.6], [-2.72, 5.86, 40.56], [1.92, 5.1, 39.23], [-0.42, 4.33, 37.8], [-2.83, 5.85, 37.64], [-3.86, 3.17, 37.49], [-0.6, 6.61, 36.09], [-2.99, 5.82, 34.7], [1.58, 7.34, 34.55], [0.53, 4.67, 34.28], [-1.78, 3.84, 32.99], [1.36, 7.34, 31.76], [0.26, 4.64, 31.25], [-1.74, 6.31, 30.49], [2.71, 5.55, 30.16], [-5.08, 2.76, 40.9], [-1.94, 8.46, 40.6], [-4.12, 10.07, 40.56], [0.52, 9.3, 39.23], [-1.82, 8.53, 37.8], [-4.24, 10.06, 37.64], [-5.26, 7.38, 37.49], [-2.0, 10.81, 36.09], [-4.41, 9.99, 34.78], [-3.99, 3.11, 34.54], [-0.83, 8.84, 34.3], [-3.2, 8.12, 33.02], [-4.24, 2.94, 31.75], [-1.04, 8.78, 31.35], [-3.32, 10.36, 31.18], [1.44, 9.58, 30.19], [-6.48, 6.96, 40.9], [-7.54, 4.26, 40.6], [-1.32, 1.66, 40.56], [-5.08, 5.1, 39.23], [-7.43, 4.33, 37.8], [-1.43, 1.65, 37.64], [1.75, 7.38, 37.49], [0.8, 2.4, 36.09], [-1.58, 1.59, 34.76], [-5.45, 7.36, 34.46], [-6.36, 4.67, 34.38], [3.87, 8.04, 33.12], [-5.75, 7.45, 31.64], [-6.61, 4.56, 31.5], [-0.47, 1.92, 31.34], [-4.16, 5.46, 30.81]], "largest_force_eV_per_A": 0.026}, "notes_on_the_results": {"warnings": ["Spin–orbit coupling may close or invert PbS's gap, so its edges may be out by a few tenths of an eV.", "Alone, the slab of AuSn has rearranged, moving an atom of Sn by 3.1 Å. Its bare levels are that slab's, and the work is measured against it.", "The joined cell is the search's own, and wasn't started again from the lower bare film, so it may not be the lowest. A lower one would have a higher work, and could have another line-up and dipole.", "The comparison with measurements had each search's own bare slabs and joined cell, so it doesn't test a work that is found this way.", "The comparison with measurements had no search of the whole zone, and took every spin–orbit shift from r²SCAN, so it doesn't test how the edges of PbS are found here."], "why_null": "Values of work_of_separation_J_per_m2, electron_barrier_eV, hole_barrier_eV, interface_dipole_eV and other_endings that aren't known to be sound are left out."}, "run_times": ["structure search with the learned potential PET-MAD and D3 (128 atoms): 213 s on 16 vCPUs (AMD EPYC).", "r²SCAN+rVV10 potentials and edges of a bulk crystal in our DFT code (2 atoms): 5 s on 16 vCPUs (AMD EPYC).", "HSE06 band edges of a bulk crystal in our DFT code (2 atoms): 8 s on 16 vCPUs (AMD EPYC).", "r²SCAN+rVV10 relaxation of a slab in our DFT code, 5 runs (48 to 128 atoms): 26 to 299 s each on 16 vCPUs (AMD EPYC).", "r²SCAN+rVV10 single point of a slab in our DFT code, 2 runs (128 atoms): 138 to 226 s each on 60 vCPUs (AMD EPYC, Intel Xeon).", "r²SCAN+rVV10 single point of a slab in our DFT code, 3 runs (48 to 80 atoms): 62 to 86 s each on 16 vCPUs (AMD EPYC).", "r²SCAN+rVV10 relaxation of the film that starts from the table's slab in our DFT code (48 atoms): 395 s on 16 vCPUs (Intel Xeon).", "r²SCAN+rVV10 single point of the film that starts from the table's slab in our DFT code (48 atoms): 72 s on 16 vCPUs (Intel Xeon).", "HSE06 band edges of PbS, at listed points and over the zone, in our DFT code (2 atoms): 9 s on 16 vCPUs (AMD EPYC).", "HSE06 band edges of PbS over the zone, without and with spin–orbit coupling, each started from r²SCAN, in our DFT code (2 atoms): 54 s on 16 vCPUs (Intel Xeon)."]}